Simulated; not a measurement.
{"series": "Adsorption of oxidants on Si(111), with one H on each top Si atom", "what_changes": "the oxidant", "about": "These values are gathered from the members' own records, and the series may have further members that aren't given here. A pair of members is compared in the methods that have both. The methods disagree on it if two put it in opposite orders, each by more than any stated margin, and it's otherwise too close to tell if one is within that margin. Signs are counted likewise. A percentage is null where the mean size is within the margin. Agreement between methods doesn't show that they're right.", "quantities": [{"quantity": "adsorption energy, in eV", "methods_and_checks": ["Plane-wave PAW DFT, with one adsorbate in a periodic slab's cell. A learned potential proposed the poses, r²SCAN+rVV10 relaxed the best, and the other functionals took its lowest structure, which they relaxed again on metals and left as it was elsewhere, so another form may be lower in them. Each value is for the lowest structure found in which the adsorbate stays whole, counted from the clean slab and the free adsorbate, and is negative for binding. A member that reacted in every start, or in effect in its lowest structure, is missing. Reactions weren't searched for and no barrier was calculated, so a member with no remark on a lower product may be only metastable too. Members can also differ in their cell, as each one's coverage shows, and unlike surfaces in their slab's thickness and in how fully they're ended."], "members": [{"member": "H2O", "note": "0.9 per nm²; no bond to the surface; its class is unchecked against measurements", "r²SCAN+rVV10": -0.11, "rev-vdW-DF2": -0.11, "RPBE-D3": -0.1, "HSE06-D3": -0.12, "ωB97M-V": -0.11}, {"member": "H2O2", "note": "0.9 per nm²; no bond to the surface; the search also met a lower product of a reaction, at -4.33 eV in r²SCAN+rVV10; its class is unchecked against measurements", "r²SCAN+rVV10": -0.2, "rev-vdW-DF2": -0.17, "RPBE-D3": -0.13, "HSE06-D3": -0.17, "ωB97M-V": -0.2}, {"member": "N2O", "note": "0.9 per nm²; no bond to the surface; the search also met a lower product of a reaction, at -3.70 eV in r²SCAN+rVV10; its class is unchecked against measurements", "r²SCAN+rVV10": -0.14, "rev-vdW-DF2": -0.13, "RPBE-D3": -0.13, "HSE06-D3": -0.16, "ωB97M-V": -0.16}, {"member": "CO2", "note": "0.9 per nm²; no bond to the surface; its class is unchecked against measurements", "r²SCAN+rVV10": -0.14, "rev-vdW-DF2": -0.13, "RPBE-D3": -0.14, "HSE06-D3": -0.16, "ωB97M-V": -0.15}], "agreement": {"margin": 0.05, "all methods": {"on_each_member's_sign": {"agree": 4, "disagree": 0}, "on_each_pair's_order": {"agree": 0, "disagree": 0, "too_close_to_tell": 6}}, "rev-vdW-DF2 against r²SCAN+rVV10": {"on_each_member's_sign": {"agree": 4, "disagree": 0}, "on_each_pair's_order": {"agree": 1, "disagree": 0, "too_close_to_tell": 5}, "mean_difference": 0.0125, "mean_absolute_difference_as_percent_of_the_mean_size": 8.5, "mean_absolute_difference_in_changes_between_members_as_percent_of_their_mean_size": null}, "RPBE-D3 against r²SCAN+rVV10": {"on_each_member's_sign": {"agree": 4, "disagree": 0}, "on_each_pair's_order": {"agree": 0, "disagree": 0, "too_close_to_tell": 6}, "mean_difference": 0.0225, "mean_absolute_difference_as_percent_of_the_mean_size": 15.3, "mean_absolute_difference_in_changes_between_members_as_percent_of_their_mean_size": null}, "HSE06-D3 against r²SCAN+rVV10": {"on_each_member's_sign": {"agree": 4, "disagree": 0}, "on_each_pair's_order": {"agree": 0, "disagree": 0, "too_close_to_tell": 6}, "mean_difference": -0.005, "mean_absolute_difference_as_percent_of_the_mean_size": 13.6, "mean_absolute_difference_in_changes_between_members_as_percent_of_their_mean_size": null}, "ωB97M-V against r²SCAN+rVV10": {"on_each_member's_sign": {"agree": 4, "disagree": 0}, "on_each_pair's_order": {"agree": 1, "disagree": 0, "too_close_to_tell": 5}, "mean_difference": -0.0075, "mean_absolute_difference_as_percent_of_the_mean_size": 5.1, "mean_absolute_difference_in_changes_between_members_as_percent_of_their_mean_size": null}}}]}